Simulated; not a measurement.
{"property": "nucleation of a metal on a surface: a small cluster, flat against heaped", "metal": "Au", "atoms": 2, "substrate": "TiN(111), with a full layer of O in the places of the next N", "series": ["Au clusters on TiN(111), with a full layer of O in the places of the next N, by the number of atoms", "Clusters of 2 atoms on TiN(111), with a full layer of O in the places of the next N, by the metal", "Clusters of 2 Au atoms, by the substrate"], "slab": "The slab was cut from the bulk crystal, with 7 atomic layers, of which 4 are Ti. The lowest 3 are held at the bulk's places. A held layer of O covers its back. Its cell has 108 atoms. The full, ordered layer is an idealised ending.", "method": "Plane-wave PAW DFT, with a dipole correction, a 3×3 k-mesh and 0.15 eV of Gaussian smearing, from which the energies are extrapolated to none. r²SCAN+rVV10 (cutoff 570 eV) chose the structures. RPBE (510 eV) and PBEsol (510 eV) relaxed those again wherever they give a value, with no wider search. All are on r²SCAN+rVV10's lattice. In the DFT code each final energy had a search for lower electronic states with collinear spins, which doesn't try every magnetic order. There is no spin–orbit, zero-point or thermal term, and no vibrations were calculated. The free atom is in each method's lowest state, which needn't be the real atom's.", "search": "The learned potentials PET-MAD-S v1.6.0 and PET-OMat-S v1.0.0 (with D3) and a third one relaxed 382 random, grown and altered starts, and any that split or came within 4.3 Å of its periodic image was dropped. r²SCAN+rVV10 at 450 eV on a 2×2 k-mesh shifted off Γ began to relax 6 of their low structures, and went on with 5, of which 2 had the full settings. A potential also chose some of the relaxations' steps, but every structure here ends on DFT's own forces (at most 0.06 eV/Å, or 0.08 in the other relaxed methods).", "definitions": "A cluster is heaped if an atom sits on top of others, or stands over 1.2 Å above one and clearly further from the slab, so an upright one counts. Any other is called flat, and can be tilted, puckered or even three-dimensional. Either may be a saddle. One under which a bond of the slab has parted counts apart, as reacted. Reactions, alloying and defects weren't searched for. But for their difference, the energies are of the lower of flat and heaped, and a positive binding is a gain.", "known_errors": "This method missed our own marks against measurements. In r²SCAN+rVV10, dimers' binding on metals had a median error of 47% (0.09 eV; always guessing the measured median gives 34%), too strong in 6 of 14, with the right sign in 10 of 11 changes over 0.1 eV. Lone atoms' binding, nearly all on metals, had a median error of 26% (0.53 eV; always guessing the measured median gives 15%), too strong in 21 of 26, with the right sign in 48 of 62 changes over 0.1 eV. Whether the flat cluster of six is the lower gave the observed wetting in 50 of 59 pairs, and wrongly said 'wets' in 9 and 'does not wet' in 0, while guessing that metals alone are wetted gets 50. No nitride, silica or passivated face was among these. A search of twice the effort from another seed, on 25 random pairs of this sort, ended over 0.1 eV lower for 8 of 129 structures and as much higher for 1 (by at most 1.2 eV, or 11% of that one's binding against free atoms). It found 6 forms that the first hadn't, and missed 3. With a denser mesh (and a metal one layer thicker) or a wider sheet, the binding per atom of 12 clusters of four against free atoms moved by at most 0.09 eV (2%). Heaped less flat moved by at most 0.11 eV (10% of its mean size), but for one case whose new search missed the lowest heap, by 2.0 eV.", "doubts": ["Some of these results are doubtful; see the notes after them."], "energies_eV": {"binding per atom, against lone adatoms": {"r²SCAN+rVV10": 1.14, "RPBE": 1.12, "PBEsol": 1.18}, "binding of the last atom, against a lone adatom": {"r²SCAN+rVV10": 2.28, "RPBE": 2.25, "PBEsol": 2.36}, "energy per atom over the bulk metal": {"r²SCAN+rVV10": 2.08, "RPBE": 1.29, "PBEsol": 2.02}, "binding per atom, against free atoms": {"r²SCAN+rVV10": 1.74, "RPBE": 1.17, "PBEsol": 1.71}}, "agreement_on_the_sign": {"binding per atom, against lone adatoms": "all 3 methods agree"}, "forms_not_found": {"flat": "Of the flat structures that r²SCAN+rVV10 followed, 2 became heaped."}, "structures_in_r²SCAN+rVV10": {"surface_cell_ang": [[10.35, 0.0], [-5.17, 8.96]], "heaped": {"shape": "a line", "raised_atoms": 1, "distances_between_neighbours_ang": [2.46], "each_atom's_nearest_in_the_slab_ang": ["O 4.57", "O 2.11"], "heights_over_the_clean_slab's_highest_atom_but_H_ang": [4.6, 2.14], "largest_move_of_a_slab_atom_but_H_ang": 0.03, "bader_charge_e": 0.06, "atoms'_Hirshfeld_moments_muB": [0.0, 0.0], "moment_of_the_cell_muB": 0.0, "work_function_eV": 5.92, "binding_within_the_cluster_lifted_off_and_frozen_eV": 2.47, "binding_of_that_frozen_cluster_to_the_slab_eV": 1.02, "distance_to_its_periodic_image_ang": 10.3, "atoms_from_its_middle_ang": ["Au 0.01 0.01 1.23", "Au -0.01 -0.01 -1.23"], "nearest_slab_atoms_ang": ["O -0.01 -0.03 -3.34"]}}, "lone_adatom": {"binding_against_the_free_atom_eV": {"r²SCAN+rVV10": 0.6, "RPBE": 0.05, "PBEsol": 0.54}, "in_r²SCAN+rVV10": {"each_atom's_nearest_in_the_slab_ang": ["O 2.10"], "heights_over_the_clean_slab's_highest_atom_but_H_ang": [2.17], "largest_move_of_a_slab_atom_but_H_ang": 0.06, "bader_charge_e": 0.23, "atoms'_Hirshfeld_moments_muB": [0.4], "moment_of_the_cell_muB": 0.5, "work_function_eV": 5.32}}, "free_atom's_unpaired_electrons": {"r²SCAN+rVV10": 1.0, "RPBE": 1.0, "PBEsol": 1.0}, "bulk_metal_cohesive_energy_eV": {"r²SCAN+rVV10": 3.82, "RPBE": 2.46, "PBEsol": 3.73}, "clean_slab_in_r²SCAN+rVV10": {"work_function_eV": 5.64}, "notes_on_the_results": {"doubts": ["With 1 Au a reacted structure lies lower in r²SCAN+rVV10, so the intact ones that the energies use are only metastable."]}, "run_times": ["relaxations with a learned potential, and not DFT, 3 runs (109 to 110 atoms): 6 to 14 s each on one shared H100.", "search for a cluster's structures on the learned potential PET-MAD-S v1.6.0, 2 runs (109 to 110 atoms): 252 to 323 s each on 8 vCPUs (Intel Xeon).", "search for a cluster's structures on the learned potential PET-OMat-S v1.0.0, 2 runs (109 to 110 atoms): 133 to 214 s each on 8 vCPUs (AMD EPYC, Intel Xeon).", "r²SCAN+rVV10 points of a first look at a cluster (first steps chosen on PET-MAD-S v1.6.0, corrected to them), in the DFT code, 5 runs (109 to 110 atoms): 156 to 404 s each on 8 vCPUs (AMD EPYC 9755, Intel Xeon).", "r²SCAN+rVV10 points of a first look at a cluster (first steps chosen on PET-OMat-S v1.0.0, corrected to them), in the DFT code, 5 runs (109 to 110 atoms): 143 to 329 s each on 8 vCPUs (AMD EPYC 9755, Intel Xeon).", "r²SCAN+rVV10 points of a first look at a cluster, in the DFT code, 2 runs (109 to 110 atoms): 235 to 282 s each on 8 vCPUs (Intel Xeon).", "r²SCAN+rVV10 points that relax a cluster (first steps chosen on PET-OMat-S v1.0.0, corrected to them), in the DFT code, 2 runs (109 to 110 atoms): 564 to 1,115 s each on 8 vCPUs (Intel Xeon).", "r²SCAN+rVV10 points that relax a cluster (first steps chosen on PET-MAD-S v1.6.0, corrected to them), in the DFT code (110 atoms): 726 s on 8 vCPUs (Intel Xeon).", "r²SCAN+rVV10 points that relax a cluster, with the search for lower states (first steps chosen on PET-MAD-S v1.6.0, corrected to them), in the DFT code, 2 runs (109 to 110 atoms): 873 to 3,078 s each on 32 vCPUs (AMD EPYC, AMD EPYC 9755).", "r²SCAN+rVV10 points that relax a cluster, with the search for lower states (first steps chosen on PET-OMat-S v1.0.0, corrected to them), in the DFT code, 2 runs (109 to 110 atoms): 772 to 839 s each on 32 vCPUs (AMD EPYC 9755).", "RPBE points that relax a cluster, with the search for lower states (first steps chosen on PET-MAD-S v1.6.0, corrected to them), in the DFT code, 2 runs (109 to 110 atoms): 197 to 1,105 s each on 32 vCPUs (AMD EPYC).", "PBEsol points that relax a cluster, with the search for lower states (first steps chosen on PET-MAD-S v1.6.0, corrected to them), in the DFT code, 2 runs (109 to 110 atoms): 482 to 632 s each on 32 vCPUs (AMD EPYC 9755).", "r²SCAN+rVV10 single points of a cluster lifted off its slab, with the search for lower states, in the DFT code (2 atoms): 61 s on 8 vCPUs (AMD EPYC).", "r²SCAN+rVV10 relaxation of a clean slab (108 atoms): 559 s on 16 vCPUs (AMD EPYC).", "test of whether clusters break a slab's bonds, on the learned potential PET-MAD-S v1.6.0 (112 atoms): 394 s on 4 vCPUs (AMD EPYC).", "test of whether clusters break a slab's bonds, on the learned potential PET-OMat-S v1.0.0 (112 atoms): 284 s on 4 vCPUs (AMD EPYC).", "drawing of a cluster's random starts, 14 runs (109 to 114 atoms): 1 to 3 s each on 4 vCPUs (AMD EPYC, Intel Xeon).", "RPBE relaxation of a clean slab, 2 runs (108 atoms): 32 to 301 s each on 16 vCPUs (AMD EPYC).", "PBEsol relaxation of a clean slab, 2 runs (108 atoms): 33 to 298 s each on 16 vCPUs (AMD EPYC).", "r²SCAN+rVV10 single point of a clean slab, with the search for lower states, in the DFT code (108 atoms): 525 s on 16 vCPUs (AMD EPYC).", "r²SCAN+rVV10 states of a free atom in the DFT code (1 atoms): 41 s on 8 vCPUs (AMD EPYC).", "r²SCAN+rVV10 relaxation of a bulk metal in the DFT code (1 atoms): 11 s on 8 vCPUs (AMD EPYC).", "RPBE single point of a clean slab, with the search for lower states, in the DFT code (108 atoms): 273 s on 16 vCPUs (AMD EPYC).", "RPBE states of a free atom in the DFT code (1 atoms): 12 s on 8 vCPUs (AMD EPYC).", "RPBE relaxation of a bulk metal in the DFT code (1 atoms): 10 s on 8 vCPUs (AMD EPYC).", "PBEsol single point of a clean slab, with the search for lower states, in the DFT code (108 atoms): 321 s on 16 vCPUs (AMD EPYC).", "PBEsol states of a free atom in the DFT code (1 atoms): 11 s on 8 vCPUs (AMD EPYC).", "PBEsol relaxation of a bulk metal in the DFT code (1 atoms): 8 s on 8 vCPUs (AMD EPYC)."]}